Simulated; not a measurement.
{"step": "RuO2* → RuO* + O*", "face": "RuAl(110)", "method": "r²SCAN+rVV10 single points in two plane-wave PAW programs, our DFT code and VASP 6.6.1 (at 600 eV, mostly on its GW or hard potentials, with real-space projectors and from a rough start in RPBE), on a saddle and the minima on its two sides, as rev-vdW-DF2 made them from a learned potential's path. They share the slab of 64 atoms, the k-mesh and the smearing. Both values are without spin, so that they can be compared. rev-vdW-DF2 found no moment at the saddle, though r²SCAN may have a lower, magnetic state. The minima needn't be the lowest states of the reactants and products, and a star marks what is adsorbed. This tests the programs, and says nothing of the functional's own error.", "bonded": {"before": "Ru to 2 Al and 2 Ru; O to 2 Al and 1 Ru; O to 1 Al", "top": "Ru to 2 Al and 2 Ru; O to 2 Al and 1 Ru; O to 1 Al", "after": "Ru to 2 Al and 2 Ru; O to 2 Al and 1 Ru; O to 1 Al"}, "top_above_the_minimum_before_it_eV": {"our DFT code": 0.166, "VASP": 0.161, "difference": "0.005 eV, 3.1% of their mean size"}, "top_above_the_minimum_after_it_eV": {"our DFT code": 0.009, "VASP": 0.006, "difference": "0.003 eV, of values near zero"}, "run_times": ["r²SCAN+rVV10 single point on a slab in our DFT code, with a search for lower electronic states, 3 runs (67 atoms): 76 to 185 s each on 16 vCPUs (AMD EPYC, Intel Xeon)."]}